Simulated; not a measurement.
{"formula": "BaCe(PO4)2", "space_group": "C2/c", "property": "Bader charges", "method": {"name": "r²SCAN, with Bader's analysis of the density", "program": "our DFT code", "known_error": "In our tests on over 100 crystals, our DFT code's and VASP's mean charges of an element differed by 0.01 e in the median, and by about 0.3 e at most, in perchlorates, where our DFT code's match a calculation with all the electrons."}, "notes": ["A Bader charge is not an oxidation state: in a salt it's usually smaller, and in an alloy it also counts how the atoms share the space.", "Our own script averages the atoms' charges, and gives any maximum of the density on a bond between two like atoms of a non-metal or metalloid to those atoms.", "The remaining notes are on the crystal's structure and ground state.", "The gap in r²SCAN is typically 20 to 30% too narrow, by our tests."], "structure": {"cell": {"a": 12.681, "b": 5.389, "c": 9.484, "beta": 102.26}, "sites": [["Ba", "4c", 0.25, 0.25, 0], ["Ce", "4e", 0, 0.175, 0.25], ["P", "8f", 0.0892, 0.2647, 0.6098], ["O", "8f", 0.0294, 0.1845, 0.9093], ["O", "8f", 0.108, 0.479, 0.1816], ["O", "8f", 0.1238, 0.2803, 0.4637], ["O", "8f", 0.1533, 0.0582, 0.7044]], "relaxed_in": "r²SCAN", "starting_structure": "a guess, made by putting other elements into another crystal's structure, and relaxing or resizing it with learned potentials"}, "values": {"mean_charges_e": {"Ba": 1.73, "Ce": 2.52, "P": 3.87, "O": -1.5}, "mean_basin_volumes_Å3": {"Ba": 24.0, "Ce": 14.9, "P": 2.7, "O": 14.2}}, "ground_state": {"method": "r²SCAN", "program": "our DFT code", "energy_above_hull_meV_per_atom": 0, "magnetic_order": "none"}, "run_times": {"this_property": ["Our DFT code, r²SCAN single point with Bader charges (24 atoms, 120 k-points): 27 s on 16 vCPUs (Intel Xeon)."]}}